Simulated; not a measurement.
{"material": "Fm-3m PbSe(100) on Pnnm CaCl₂(010)", "family": "junctions of semiconductors and insulators", "design": {"substrate": "CaCl2", "film": "PbSe", "fit": 1}, "method": "One abrupt interface between two stoichiometric slabs in vacuum, at 0 K, with the film strained to the substrate. Indices are on the axes of each space group's standard setting. Each crystal was relaxed beforehand in r²SCAN+rVV10 in VASP. The learned potential PET-MAD ranked its faces and endings, and with D3 chose the arrangement, and but for magnetic metals and some other magnets set the film's thinning and inner displacements and each slab's far face, which DFT holds as they are. r²SCAN+rVV10 in our DFT code (PAW, 480 eV, dipole correction) relaxed up to 6 Å on each side of the interface, and the same atoms of each slab alone, for up to three pairs of endings. The values are those of the pair with the highest work of separation less the cost of its two cuts, which is the potential's less what the bare slabs gain in DFT. Band edges are those of the unstrained bulk crystals in HSE06, plus any spin–orbit shift, lined up by the atoms' potentials in each slab's middle, and followed to the interface along any field there. The spin–orbit shifts of PbSe are HSE06's own, on that build. They're how far the whole zone's edges move, against the mean potential, when the coupling is turned on.", "check_against_measurements": {"summary": "The valence offsets were compared with published measurements on 103 pairs, whatever face was measured, and the conduction offsets on 40, many of them derived from measured gaps. They were 0.91 and 0.93 eV off (root mean square). Half of the valence offsets were within 0.38 eV, but 19 missed by over 1 eV, and the worst by 3.9 eV. Sorted afterwards, those with a face that is said to be made neutral by a partly filled plane, or with a warning of a field, did no better than predicting no change, and those with a gap of over 6 eV were about 1.2 eV off. The work and the dipole are unchecked. About a fifth of the library was added after this comparison: most of its magnets, ordered alloys and semimetals, every crystal of over 24 atoms, and those with Pr, Nd or a noble gas.", "properties": {"valence offset": {"bar": "missed, with a mean error in a change of 0.92 eV, against a bar of 0.35 and 1.76 for predicting no change", "least_change_taken_as_resolved": "0.95 eV"}, "conduction offset": {"bar": "missed, with a mean error in a change of 0.70 eV, against a bar of 0.35 and 1.42 for predicting no change", "least_change_taken_as_resolved": "0.95 eV"}}}, "known_limit": "Our DFT code often warns that a k-mesh, which is shifted off Γ, lacks the crystal's symmetry. For 107 bulk crystals with that warning, the HSE06 gaps were within 0.1 eV of VASP's. Its effect on the slabs is untested.", "warnings": ["Nothing tests how far the two crystals would react in time, or whether this interface could be grown. Other faces, endings or oxygen contents can give very different values."], "caution": "Some of these results are doubtful; see the notes after them.", "substrate": {"formula": "CaCl2", "space_group": "Pnnm", "lattice_lengths_A": [6.204, 6.471, 4.142], "face": "(010)", "cells_in_the_ending": 1, "outer_planes_before_relaxing": "Cl, Ca at 1.1 Å, Cl at 2.2 Å", "on_the_relaxed_bare_face": "each element's outermost atom lies at a depth of 0.0 Å for Cl and 1.3 Å for Ca", "hse06_gap_eV": 7.05, "r2scan_rvv10_gap_without_spin_orbit_coupling_eV": 6.0, "spin_orbit_coupling_included": false, "bare_ionisation_energy_eV": 8.97, "bare_electron_affinity_eV": 1.92}, "film": {"formula": "PbSe", "space_group": "Fm-3m", "lattice_lengths_A": [6.145, 6.145, 6.145], "face": "(100)", "cells_in_the_ending": 1, "outer_planes_before_relaxing": "PbSe, PbSe at 3.1 Å", "on_the_relaxed_bare_face": "each element's outermost atom lies at a depth of 0.0 Å for Se and 0.1 Å for Pb", "note": "The lattice lengths are the unstrained crystal's, and the bare levels the strained film's.", "hse06_gap_eV": 0.15, "r2scan_rvv10_gap_without_spin_orbit_coupling_eV": 0.57, "spin_orbit_coupling_included": true, "bare_ionisation_energy_eV": 4.57, "bare_electron_affinity_eV": 4.41}, "fit": "4 cells of PbSe(100) on 3 of CaCl₂(010), with [001] along [100], in 77.1 Å² and 118 atoms; the film is strained by +1.1% and +0.9% in the plane and −0.1% along its normal", "values": {"valence_offset_eV": 3.79, "conduction_offset_eV": -3.1, "work_of_separation_J_per_m2": 0.21, "shortest_distance_across_A": 3.25, "interface_dipole_eV": -0.61, "alignment": "straddling (type I), with the lower conduction edge in PbSe and the higher valence edge in PbSe"}, "standard_errors": {}, "definitions": {"valence_offset_eV": "The film's valence edge less the substrate's.", "conduction_offset_eV": "The film's conduction edge less the substrate's.", "work_of_separation_J_per_m2": "The energy to part the interface into two relaxed slabs, with the film still strained.", "shortest_distance_across_A": "The shortest distance between an atom of the substrate and one of the film.", "interface_dipole_eV": "How far joining raises the film's levels against the substrate's, from where a common vacuum level puts them."}, "search": ["the learned potential PET-MAD, with D3's dispersion, relaxed 32 placings, and has a work of separation of 0.22 J/m² for this one", "CaCl₂ ends, before relaxing and in one cell of its face, in Cl, Ca at 1.1 Å, Cl at 2.2 Å", "PbSe ends, before relaxing and in one cell of its face, in PbSe, PbSe at 3.1 Å"], "other_endings": [], "bonding": "shortest distance across 3.25 Å (Pb–Cl, the film's atom first); contacts within 1.17 times their covalent radii and 0.7 Å of both atoms' shortest: none", "structure": {"cell_A": [[0.0, 6.204, 0.0], [-12.427, 0.0, 0.0], [0.0, 0.0, 56.0]], "symbols": "Cl Ca Cl Cl Ca Cl Cl Ca Cl Cl Ca Cl Cl Ca Cl Cl Ca Cl Cl Ca Cl Cl Ca Cl Cl Ca Cl Cl Ca Cl Cl Ca Cl Cl Ca Cl Cl Ca Cl Cl Ca Cl Cl Ca Cl Cl Ca Cl Cl Ca Cl Cl Ca Cl Pb Se Pb Se Pb Se Pb Se Pb Se Pb Se Pb Se Pb Se Pb Se Pb Se Pb Se Pb Se Pb Se Pb Se Pb Se Pb Se Pb Se Pb Se Pb Se Pb Se Pb Se Pb Se Pb Se Pb Se Pb Se Pb Se Pb Se Pb Se Pb Se Pb Se Pb Se Pb Se", "substrate_atoms": 54, "positions_from_the_learned_potential_A": [[-8.28, 4.19, 6.72], [-6.21, 3.15, 8.0], [-8.28, 1.54, 8.96], [-6.21, 4.71, 10.21], [-8.28, 0.0, 11.2], [-6.21, 1.42, 12.27], [-8.28, 4.52, 13.34], [-6.21, 3.1, 14.43], [-8.28, 1.68, 15.51], [-6.21, 4.78, 16.58], [-8.28, 0.0, 17.66], [-6.21, 1.42, 18.74], [-8.28, 4.52, 19.82], [-6.2, 3.09, 20.89], [-8.27, 1.56, 21.79], [-6.21, 4.59, 23.21], [-8.32, 0.05, 23.98], [-6.24, 1.28, 25.09], [-4.14, 4.19, 6.72], [-2.07, 3.15, 8.0], [-4.14, 1.54, 8.96], [-2.07, 4.71, 10.21], [-4.14, 0.0, 11.2], [-2.07, 1.42, 12.27], [-4.14, 4.52, 13.34], [-2.07, 3.1, 14.43], [-4.14, 1.68, 15.51], [-2.07, 4.78, 16.58], [-4.14, 0.0, 17.66], [-2.07, 1.42, 18.74], [-4.14, 4.52, 19.82], [-2.1, 3.09, 20.87], [-4.14, 1.57, 21.93], [-2.07, 4.58, 23.2], [-4.1, 6.2, 24.17], [-1.96, 1.39, 24.97], [-12.42, 4.19, 6.72], [-10.35, 3.15, 8.0], [-12.42, 1.54, 8.96], [-10.35, 4.71, 10.21], [-12.43, 0.0, 11.2], [-10.36, 1.42, 12.27], [0.0, 4.52, 13.34], [-10.36, 3.1, 14.43], [0.0, 1.68, 15.51], [-10.36, 4.78, 16.58], [0.0, 0.0, 17.66], [-10.36, 1.42, 18.74], [0.0, 4.52, 19.82], [-10.34, 3.09, 20.84], [-0.0, 1.55, 21.69], [-10.34, 4.61, 23.14], [-12.41, 0.04, 23.83], [-10.41, 1.49, 24.83], [-3.62, 6.11, 49.24], [-3.6, 2.98, 49.28], [-3.6, 2.99, 46.4], [-3.6, 6.08, 46.38], [-3.61, 6.1, 43.18], [-3.61, 3.0, 43.18], [-3.61, 3.0, 40.11], [-3.61, 6.1, 40.11], [-3.61, 6.1, 37.04], [-3.61, 3.0, 37.04], [-3.61, 3.0, 33.97], [-3.61, 6.1, 33.97], [-3.61, 6.08, 30.78], [-3.59, 2.97, 30.75], [-3.7, 3.01, 27.86], [-3.6, 5.98, 27.76], [-9.83, 6.11, 49.24], [-9.82, 2.98, 49.28], [-9.82, 2.99, 46.4], [-9.82, 6.08, 46.38], [-9.82, 6.1, 43.18], [-9.82, 3.0, 43.18], [-9.82, 3.0, 40.11], [-9.82, 6.1, 40.11], [-9.82, 6.1, 37.04], [-9.82, 3.0, 37.04], [-9.82, 3.0, 33.97], [-9.82, 6.1, 33.97], [-9.81, 6.06, 30.75], [-9.81, 2.95, 30.79], [-9.89, 2.98, 27.86], [-9.73, 5.99, 27.85], [-6.72, 3.0, 49.24], [-6.71, 6.09, 49.28], [-6.71, 6.09, 46.4], [-6.71, 2.98, 46.38], [-6.72, 3.0, 43.18], [-6.72, 6.1, 43.18], [-6.72, 6.1, 40.11], [-6.72, 3.0, 40.11], [-6.72, 3.0, 37.04], [-6.72, 6.1, 37.04], [-6.72, 6.1, 33.97], [-6.72, 3.0, 33.97], [-6.74, 3.06, 30.8], [-6.7, 6.14, 30.89], [-6.75, 6.17, 28.0], [-6.68, 3.16, 27.95], [-0.51, 3.0, 49.24], [-0.5, 6.09, 49.28], [-0.5, 6.09, 46.4], [-0.5, 2.98, 46.38], [-0.5, 3.0, 43.18], [-0.5, 6.1, 43.18], [-0.5, 6.1, 40.11], [-0.5, 3.0, 40.11], [-0.5, 3.0, 37.04], [-0.5, 6.1, 37.04], [-0.5, 6.1, 33.97], [-0.5, 3.0, 33.97], [-0.47, 3.03, 30.76], [-0.5, 6.11, 30.74], [-0.59, 0.06, 27.86], [-0.44, 3.0, 27.89]], "relaxed_positions_A": [[-8.28, 4.19, 6.72], [-6.21, 3.15, 8.0], [-8.28, 1.54, 8.96], [-6.21, 4.71, 10.21], [-8.28, 0.0, 11.2], [-6.21, 1.42, 12.27], [-8.28, 4.52, 13.34], [-6.21, 3.1, 14.43], [-8.28, 1.68, 15.51], [-6.21, 4.78, 16.58], [-8.28, 0.0, 17.66], [-6.21, 1.42, 18.74], [-8.28, 4.52, 19.82], [-6.19, 3.09, 20.92], [-8.27, 1.57, 21.79], [-6.2, 4.62, 23.21], [-8.33, 0.05, 23.99], [-6.26, 1.3, 25.05], [-4.14, 4.19, 6.72], [-2.07, 3.15, 8.0], [-4.14, 1.54, 8.96], [-2.07, 4.71, 10.21], [-4.14, 0.0, 11.2], [-2.07, 1.42, 12.27], [-4.14, 4.52, 13.34], [-2.07, 3.1, 14.43], [-4.14, 1.68, 15.51], [-2.07, 4.78, 16.58], [-4.14, 0.0, 17.66], [-2.07, 1.42, 18.74], [-4.14, 4.52, 19.82], [-2.1, 3.09, 20.89], [-4.14, 1.57, 21.93], [-2.07, 4.62, 23.18], [-4.09, 6.22, 24.22], [-1.95, 1.45, 24.95], [-12.42, 4.19, 6.72], [-10.35, 3.15, 8.0], [-12.42, 1.54, 8.96], [-10.35, 4.71, 10.21], [-12.43, 0.0, 11.2], [-10.36, 1.42, 12.27], [0.0, 4.52, 13.34], [-10.36, 3.1, 14.43], [0.0, 1.68, 15.51], [-10.36, 4.78, 16.58], [0.0, 0.0, 17.66], [-10.36, 1.42, 18.74], [0.0, 4.52, 19.82], [-10.34, 3.1, 20.86], [-0.01, 1.56, 21.68], [-10.35, 4.64, 23.13], [-12.41, 0.08, 23.85], [-10.41, 1.55, 24.81], [-3.6, 6.09, 49.21], [-3.59, 2.97, 49.25], [-3.59, 2.98, 46.37], [-3.59, 6.07, 46.35], [-3.6, 6.09, 43.15], [-3.6, 2.98, 43.15], [-3.6, 2.98, 40.08], [-3.6, 6.09, 40.08], [-3.6, 6.09, 37.01], [-3.6, 2.98, 37.01], [-3.6, 2.98, 33.94], [-3.6, 6.09, 33.94], [-3.62, 6.07, 30.78], [-3.59, 2.96, 30.76], [-3.71, 2.99, 27.86], [-3.61, 5.97, 27.71], [-9.82, 6.09, 49.21], [-9.8, 2.97, 49.25], [-9.8, 2.98, 46.37], [-9.8, 6.07, 46.35], [-9.81, 6.09, 43.15], [-9.81, 2.98, 43.15], [-9.81, 2.98, 40.08], [-9.81, 6.09, 40.08], [-9.81, 6.09, 37.01], [-9.81, 2.98, 37.01], [-9.81, 2.98, 33.94], [-9.81, 6.09, 33.94], [-9.82, 6.06, 30.75], [-9.81, 2.95, 30.79], [-9.9, 2.95, 27.85], [-9.75, 5.98, 27.82], [-6.71, 2.99, 49.21], [-6.7, 6.07, 49.25], [-6.7, 6.08, 46.37], [-6.7, 2.97, 46.35], [-6.7, 2.98, 43.15], [-6.7, 6.09, 43.15], [-6.7, 6.09, 40.08], [-6.7, 2.98, 40.08], [-6.7, 2.98, 37.01], [-6.7, 6.09, 37.01], [-6.7, 6.09, 33.94], [-6.7, 2.98, 33.94], [-6.74, 3.03, 30.81], [-6.69, 6.13, 30.87], [-6.75, 6.16, 27.97], [-6.68, 3.09, 27.94], [-0.5, 2.99, 49.21], [-0.48, 6.07, 49.25], [-0.48, 6.08, 46.37], [-0.48, 2.97, 46.35], [-0.49, 2.98, 43.15], [-0.49, 6.09, 43.15], [-0.49, 6.09, 40.08], [-0.49, 2.98, 40.08], [-0.49, 2.98, 37.01], [-0.49, 6.09, 37.01], [-0.49, 6.09, 33.94], [-0.49, 2.98, 33.94], [-0.49, 3.02, 30.76], [-0.51, 6.1, 30.74], [-0.59, 0.04, 27.85], [-0.44, 2.99, 27.88]], "largest_force_eV_per_A": 0.041}, "notes_on_the_results": {"warnings": ["Spin–orbit coupling may close or invert PbSe's gap, so its edges may be out by a few tenths of an eV.", "The comparison with measurements had no search of the whole zone, and took every spin–orbit shift from r²SCAN, so it doesn't test how the edges of PbSe are found here."]}, "run_times": ["structure search with the learned potential PET-MAD and D3 (118 atoms): 135 s on 16 vCPUs (Intel Xeon).", "r²SCAN+rVV10 potentials and edges of a bulk crystal in our DFT code, 2 runs (2 to 6 atoms): 4 s each on 16 vCPUs (AMD EPYC).", "HSE06 band edges of a bulk crystal in our DFT code, 2 runs (2 to 6 atoms): 6 to 8 s each on 16 vCPUs (AMD EPYC).", "r²SCAN+rVV10 relaxation of a slab in our DFT code, 3 runs (54 to 118 atoms): 25 to 558 s each on 16 vCPUs (AMD EPYC, Intel Xeon).", "r²SCAN+rVV10 single point of a slab in our DFT code, 3 runs (54 to 118 atoms): 37 to 191 s each on 16 vCPUs (Intel Xeon).", "HSE06 band edges of CaCl₂, at listed points and over the zone, in our DFT code (6 atoms): 10 s on 16 vCPUs (Intel Xeon).", "HSE06 band edges of PbSe, at listed points and over the zone, in our DFT code (2 atoms): 9 s on 16 vCPUs (Intel Xeon).", "HSE06 band edges of PbSe over the zone, without and with spin–orbit coupling, each started from r²SCAN, in our DFT code (2 atoms): 41 s on 16 vCPUs (Intel Xeon)."]}